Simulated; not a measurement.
{"material": "Cmcm ZrSi(111) on R-3m RbSmSe₂(10-14)", "family": "metals on semiconductors and insulators", "design": {"substrate": "RbSmSe2", "film": "ZrSi", "fit": 1}, "method": "One abrupt interface between two stoichiometric slabs in vacuum, at 0 K, with the film strained to the substrate. Indices are on the axes of each space group's standard setting. Each crystal was relaxed beforehand in r²SCAN+rVV10 in VASP. The learned potential PET-MAD ranked its faces and endings, and with D3 chose the arrangement, and but for magnetic metals and some other magnets set the film's thinning and inner displacements and each slab's far face, which DFT holds as they are. r²SCAN+rVV10 in our DFT code (PAW, 480 eV, dipole correction) relaxed up to 6 Å on each side of the interface, and the same atoms of each slab alone, for up to three pairs of endings. The values are those of the pair with the highest work of separation less the cost of its two cuts, which is the potential's less what the bare slabs gain in DFT. Band edges are those of the unstrained bulk crystals in HSE06, plus any spin–orbit shift from r²SCAN in VASP, lined up by the atoms' potentials in each slab's middle, and followed to the interface along any field there.", "check_against_measurements": {"summary": "The barriers were compared with published measurements on 249 pairs, whatever face was measured and with a pair's two barriers related by its measured gap, and were 0.45 eV off for electrons and 0.53 for holes (root mean square), with the largest misses on wide gaps. Their differences between two substrates under one metal beat predicting none, though for electrons only narrowly without the gaps of over 5 eV, but those between two metals on one substrate didn't: they were 0.44 eV off against 0.38, though 70% of those measured at 0.2 eV or more had the right sign. The works were compared with those of 62 pairs, mostly from liquid drops on ceramics or glass and then raised by 28% (the median by which the solid metals' calculated surface energies exceed their liquids' measured surface tensions), and were 0.76 J/m² too high on average, most of all on nitrides, SiC and diamond, and their differences were worse than predicting none (1.04 against 0.54 J/m²). The dipole is unchecked. Where two metals' barriers were calculated to differ by 0.65 eV or more, the measured difference was typically a third of that, so a ranking of metals is the calculation's, and may not hold in real contacts. The 25 electron barriers that were calculated at 0.6 eV or less, with 1.5 eV or more for holes, were 0.5 eV too low on average. About a fifth of the library was added after this comparison: most of its magnets, ordered alloys and semimetals, every crystal of over 24 atoms, and those with Pr, Nd or a noble gas. Eleven electron barriers with those metals, seven of them Cr's, were then 0.77 eV off, or 0.43 without Cr on BN, which was 2.2 eV too low. Three more were stopped unfinished.", "properties": {"electron barrier": {"bar": "missed, with an error in a change of substrate of 0.63 eV, against a bar of 0.40 and 1.31 for predicting no change", "least_change_taken_as_resolved": "0.65 eV"}, "hole barrier": {"bar": "missed, with an error in a change of substrate of 0.80 eV, against a bar of 0.40 and 1.71 for predicting no change", "least_change_taken_as_resolved": "0.8 eV"}}, "failed": {"a barrier's change between two metals on one substrate": "an error of 0.44 eV, against a bar of 0.40 and 0.38 for predicting no change", "work of separation": "an error in a change of 1.04 J/m², against a bar of 0.45 and 0.54 for predicting no change"}}, "known_limit": "Against measurements of liquid metals on crystals with a gap, this method's works of separation did worse than predicting no change. They are those of ideal, clean faces, and can be many times the measured ones, above all on diamond, SiC and nitrides. Where our DFT code holds a lanthanide's 4f shell in the core, it uses pslibrary's PAW files with an added f projector. That projector was set by agreement with VASP, so a repeat in VASP isn't wholly independent.", "warnings": ["The 4f electrons of Sm are held in the core, as for a trivalent atom, by pslibrary's PAW files with an added f projector that was set by agreement with VASP.", "Nothing tests how far the two crystals would react in time, or whether this interface could be grown. Other faces, endings or oxygen contents can give very different values."], "substrate": {"formula": "RbSmSe2", "space_group": "R-3m", "lattice_lengths_A": [4.289, 4.289, 23.726], "face": "(10-14)", "cells_in_the_ending": 1, "outer_planes_before_relaxing": "RbSmSe, Se at 0.4 Å", "on_the_relaxed_bare_face": "each element's outermost atom lies at a depth of 0.0 Å for Rb, 0.0 Å for Se and 0.4 Å for Sm", "hse06_gap_eV": 2.51, "r2scan_rvv10_gap_without_spin_orbit_coupling_eV": 2.19, "spin_orbit_coupling_included": true, "bare_ionisation_energy_eV": 4.91, "bare_electron_affinity_eV": 2.4}, "film": {"formula": "ZrSi", "space_group": "Cmcm", "lattice_lengths_A": [3.763, 9.933, 3.751], "face": "(111)", "cells_in_the_ending": 1, "outer_planes_before_relaxing": "ZrSi, ZrSi at 0.8 Å, ZrSi at 2.7 Å", "on_the_relaxed_bare_face": "each element's outermost atom lies at a depth of 0.0 Å for Si and 0.3 Å for Zr", "note": "The lattice lengths are the unstrained crystal's, and the bare levels the strained film's.", "bare_work_function_eV": 4.12}, "fit": "3 cells of ZrSi(111) on 2 of RbSmSe₂(10-14), with [3-1-2] along [1-210], in 80.0 Å² and 108 atoms; the film is strained by +2.1% and −4.3% in the plane and +0.9% along its normal", "values": {"electron_barrier_eV": 0.84, "hole_barrier_eV": 1.67, "work_of_separation_J_per_m2": 0.96, "shortest_distance_across_A": 2.79, "interface_dipole_eV": 0.88}, "standard_errors": {}, "definitions": {"electron_barrier_eV": "The substrate's conduction edge less the Fermi level.", "hole_barrier_eV": "The Fermi level less the substrate's valence edge.", "work_of_separation_J_per_m2": "The energy to part the interface into two relaxed slabs, with the film still strained.", "shortest_distance_across_A": "The shortest distance between an atom of the substrate and one of the film.", "interface_dipole_eV": "How far joining raises the film's levels against the substrate's, from where a common vacuum level puts them."}, "search": ["the learned potential PET-MAD, with D3's dispersion, relaxed 32 placings, and has a work of separation of 1.05 J/m² for this one", "RbSmSe₂ ends, before relaxing and in one cell of its face, in RbSmSe, Se at 0.4 Å", "ZrSi ends, before relaxing and in one cell of its face, in ZrSi, ZrSi at 0.8 Å, ZrSi at 2.7 Å", "the potential has no spin, and was given Y in place of Sm"], "other_endings": [], "bonding": "shortest distance across 2.79 Å (Zr–Se, the film's atom first); contacts within 1.17 times their covalent radii and 0.7 Å of both atoms' shortest: Zr–Se 6.2 per nm² at 2.79–3.39 Å, Si–Sm 3.7 per nm² at 2.86–3.31 Å, Si–Rb 3.7 per nm² at 3.11–3.73 Å, Zr–Rb 2.5 per nm² at 3.63–3.89 Å", "structure": {"cell_A": [[-8.578, 0.0, 0.0], [-4.289, -9.331, 0.0], [0.0, 0.0, 43.2]], "symbols": "Se Rb Sm Se Se Rb Sm Se Se Rb Sm Se Se Rb Sm Se Se Rb Sm Se Se Rb Sm Se Se Rb Sm Se Se Rb Sm Se Se Rb Sm Se Se Rb Sm Se Se Rb Sm Se Se Rb Sm Se Si Zr Zr Si Si Zr Zr Si Si Zr Zr Si Si Zr Zr Si Si Zr Zr Si Si Zr Zr Si Si Zr Zr Si Si Zr Zr Si Si Zr Zr Si Si Zr Zr Si Si Zr Zr Si Si Zr Zr Si Si Zr Zr Si Si Zr Zr Si Si Zr Zr Si", "substrate_atoms": 48, "positions_from_the_learned_potential_A": [[-4.29, -6.99, 6.8], [-6.43, -0.46, 6.82], [-6.43, -5.2, 7.26], [-8.58, -3.2, 7.24], [-6.43, -5.12, 10.01], [-8.58, -7.86, 10.08], [-8.58, -3.13, 10.11], [-6.44, -1.2, 10.32], [-4.29, -3.25, 13.0], [-6.43, -5.91, 13.21], [-6.43, -1.25, 13.21], [-8.58, -8.57, 13.41], [-6.43, -1.28, 16.15], [-8.58, -3.94, 16.36], [-8.58, -8.61, 16.36], [-6.43, -6.6, 16.56], [-4.28, -8.65, 19.23], [-6.45, -2.09, 19.4], [-6.46, -6.68, 19.47], [-8.6, -4.73, 19.76], [-6.51, -6.84, 22.39], [-4.39, -0.27, 22.18], [-8.57, -4.75, 22.75], [-6.32, -2.98, 22.63], [-8.58, -6.99, 6.8], [-2.14, -0.46, 6.82], [-10.72, -5.2, 7.26], [-4.29, -3.2, 7.24], [-10.72, -5.12, 10.01], [-4.29, -7.86, 10.08], [-4.29, -3.13, 10.11], [-2.15, -1.2, 10.32], [-8.58, -3.25, 13.0], [-10.72, -5.91, 13.21], [-2.14, -1.25, 13.21], [-4.29, -8.57, 13.41], [-2.14, -1.28, 16.15], [-4.29, -3.94, 16.36], [-4.29, -8.61, 16.36], [-10.72, -6.6, 16.56], [-8.58, -8.64, 19.16], [-2.13, -2.04, 19.52], [-10.69, -6.67, 19.41], [-4.27, -4.77, 19.61], [-10.62, -6.76, 22.38], [-8.43, -0.04, 22.44], [-4.26, -4.91, 22.45], [-2.29, -2.77, 23.01], [-6.34, -3.69, 36.4], [-4.58, -5.65, 36.02], [-3.78, -2.52, 35.51], [-10.6, -4.57, 35.61], [-3.73, -4.7, 33.7], [-6.27, -3.62, 33.56], [-9.73, -3.6, 33.01], [-3.66, -2.5, 32.82], [-9.69, -5.79, 31.14], [-3.64, -4.72, 30.97], [-2.82, -1.56, 30.42], [-9.64, -3.59, 30.25], [-2.79, -3.77, 28.54], [-9.59, -5.77, 28.34], [-4.48, -5.75, 27.85], [-2.73, -1.57, 27.7], [-8.74, -4.84, 25.76], [-2.66, -3.7, 25.75], [-6.18, -3.65, 25.32], [-4.42, -5.65, 25.17], [-10.63, -6.8, 36.4], [-8.86, -8.76, 36.02], [-8.07, -5.63, 35.51], [-6.31, -7.68, 35.61], [-8.02, -7.81, 33.7], [-10.56, -6.73, 33.56], [-5.44, -6.71, 33.01], [-7.95, -5.61, 32.82], [-5.4, -8.9, 31.14], [-7.93, -7.83, 30.97], [-7.11, -4.67, 30.42], [-5.35, -6.7, 30.25], [-7.08, -6.87, 28.51], [-5.31, -8.89, 28.36], [-8.77, -8.85, 27.89], [-7.02, -4.68, 27.65], [-4.47, -7.95, 25.8], [-6.95, -6.85, 25.69], [-10.5, -6.84, 25.21], [-8.73, -8.81, 25.18], [-2.06, -0.58, 36.4], [-8.86, -2.54, 36.02], [-12.36, -8.74, 35.51], [-6.31, -1.46, 35.61], [-8.02, -1.59, 33.7], [-1.98, -0.51, 33.56], [-5.44, -0.49, 33.01], [-12.24, -8.72, 32.82], [-5.4, -2.68, 31.14], [-7.93, -1.61, 30.97], [-11.4, -7.78, 30.42], [-5.35, -0.48, 30.25], [-7.09, -0.64, 28.6], [-5.32, -2.68, 28.41], [-8.76, -2.66, 27.87], [-11.31, -7.77, 27.66], [-4.47, -1.69, 25.94], [-6.97, -0.62, 25.95], [-1.94, -0.67, 25.34], [-8.64, -2.54, 25.17]], "relaxed_positions_A": [[-4.29, -6.99, 6.8], [-6.43, -0.46, 6.82], [-6.43, -5.2, 7.26], [-8.58, -3.2, 7.24], [-6.43, -5.12, 10.01], [-8.58, -7.86, 10.08], [-8.58, -3.13, 10.11], [-6.44, -1.2, 10.32], [-4.29, -3.25, 13.0], [-6.43, -5.91, 13.21], [-6.43, -1.25, 13.21], [-8.58, -8.57, 13.41], [-6.43, -1.28, 16.15], [-8.58, -3.94, 16.36], [-8.58, -8.61, 16.36], [-6.43, -6.6, 16.56], [-4.28, -8.67, 19.28], [-6.44, -2.07, 19.42], [-6.46, -6.67, 19.53], [-8.6, -4.67, 19.78], [-6.51, -6.87, 22.45], [-4.39, -0.24, 22.24], [-8.59, -4.75, 22.8], [-6.33, -2.93, 22.69], [-8.58, -6.99, 6.8], [-2.14, -0.46, 6.82], [-10.72, -5.2, 7.26], [-4.29, -3.2, 7.24], [-10.72, -5.12, 10.01], [-4.29, -7.86, 10.08], [-4.29, -3.13, 10.11], [-2.15, -1.2, 10.32], [-8.58, -3.25, 13.0], [-10.72, -5.91, 13.21], [-2.14, -1.25, 13.21], [-4.29, -8.57, 13.41], [-2.14, -1.28, 16.15], [-4.29, -3.94, 16.36], [-4.29, -8.61, 16.36], [-10.72, -6.6, 16.56], [-8.58, -8.67, 19.21], [-2.13, -2.02, 19.54], [-10.7, -6.66, 19.47], [-4.27, -4.7, 19.63], [-10.63, -6.81, 22.44], [-8.44, -0.07, 22.48], [-4.25, -4.86, 22.53], [-2.27, -2.69, 23.07], [-6.29, -3.69, 36.51], [-4.53, -5.65, 36.13], [-3.74, -2.52, 35.61], [-10.55, -4.57, 35.71], [-3.68, -4.7, 33.8], [-6.22, -3.63, 33.66], [-9.68, -3.6, 33.12], [-3.61, -2.51, 32.92], [-9.64, -5.8, 31.24], [-3.59, -4.72, 31.07], [-2.77, -1.56, 30.53], [-9.59, -3.6, 30.36], [-2.77, -3.75, 28.64], [-9.58, -5.77, 28.45], [-4.48, -5.72, 27.96], [-2.73, -1.55, 27.78], [-8.77, -4.83, 25.85], [-2.67, -3.67, 25.86], [-6.19, -3.64, 25.39], [-4.43, -5.64, 25.27], [-10.58, -6.8, 36.51], [-8.81, -8.76, 36.13], [-8.02, -5.63, 35.61], [-6.26, -7.68, 35.71], [-7.97, -7.81, 33.8], [-10.51, -6.74, 33.66], [-5.39, -6.71, 33.12], [-7.9, -5.62, 32.92], [-5.35, -8.91, 31.24], [-7.88, -7.83, 31.07], [-7.06, -4.67, 30.53], [-5.3, -6.71, 30.36], [-7.06, -6.86, 28.63], [-5.29, -8.89, 28.48], [-8.77, -8.83, 27.97], [-7.03, -4.67, 27.75], [-4.49, -7.95, 25.9], [-6.97, -6.82, 25.81], [-10.53, -6.82, 25.27], [-8.74, -8.79, 25.25], [-2.01, -0.58, 36.51], [-8.81, -2.54, 36.13], [-12.31, -8.74, 35.61], [-6.26, -1.46, 35.71], [-7.97, -1.59, 33.8], [-1.93, -0.51, 33.66], [-5.39, -0.49, 33.12], [-12.19, -8.73, 32.92], [-5.35, -2.69, 31.24], [-7.88, -1.61, 31.07], [-11.35, -7.78, 30.53], [-5.3, -0.49, 30.36], [-7.07, -0.63, 28.7], [-5.3, -2.67, 28.52], [-8.75, -2.62, 27.96], [-11.32, -7.76, 27.76], [-4.49, -1.68, 26.0], [-6.97, -0.6, 26.04], [-1.94, -0.67, 25.4], [-8.64, -2.53, 25.26]], "largest_force_eV_per_A": 0.025}, "run_times": ["structure search with the learned potential PET-MAD and D3 (108 atoms): 122 s on 16 vCPUs (Intel Xeon).", "r²SCAN+rVV10 potentials and edges of a bulk crystal in our DFT code (4 atoms): 5 s on 16 vCPUs (AMD EPYC).", "HSE06 band edges of a bulk crystal in our DFT code (4 atoms): 21 s on 16 vCPUs (AMD EPYC).", "r²SCAN+rVV10 relaxation of a slab in our DFT code, 3 runs (48 to 108 atoms): 35 to 257 s each on 16 vCPUs (AMD EPYC).", "r²SCAN+rVV10 single point of a slab in our DFT code, 3 runs (48 to 108 atoms): 22 to 248 s each on 16 vCPUs (AMD EPYC)."]}